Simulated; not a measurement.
{"formula": "LiAcCl4", "space_group": "I4_1/a", "property": "Bader charges", "method": {"name": "r²SCAN+rVV10, with Bader's analysis of the density", "program": "our DFT code", "known_error": "In our tests on over 100 crystals, our DFT code's and VASP's mean charges of an element differed by 0.01 e in the median, and by about 0.3 e at most, in perchlorates, where our DFT code's match a calculation with all the electrons."}, "notes": ["A Bader charge is not an oxidation state: in a salt it's usually smaller, and in an alloy it also counts how the atoms share the space.", "Our own script averages the atoms' charges, and gives any maximum of the density on a bond between two like atoms of a non-metal or metalloid to those atoms.", "The values leave out spin–orbit coupling.", "The remaining notes are on the crystal's structure and ground state.", "The gap of a halide in r²SCAN+rVV10 is typically 25 to 35% too narrow, by our tests."], "values": {"mean_charges_e": {"Li": 0.91, "Ac": 2.29, "Cl": -0.8}, "mean_basin_volumes_Å3": {"Li": 3.7, "Ac": 23.2, "Cl": 32.0}}, "structure": {"origin_choice": 2, "cell": {"a": 6.648, "c": 14.054}, "sites": [["Li", "4a", 0, 0.25, 0.125], ["Ac", "4b", 0, 0.25, 0.625], ["Cl", "16f", 0.1611, 0.0185, 0.7932]], "relaxed_in": "r²SCAN+rVV10", "starting_structure": "a guess, made by putting other elements into another crystal's structure, and relaxing or resizing it with learned potentials"}, "ground_state": {"method": "r²SCAN+rVV10", "program": "our DFT code", "energy_above_hull_meV_per_atom": 30, "magnetic_order": "none"}, "run_times": {"this_property": ["Our DFT code, r²SCAN+rVV10 single point with Bader charges (12 atoms, 128 k-points): 53 s on 4 vCPUs (Intel Xeon)."]}}